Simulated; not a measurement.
{"series": "Adsorption of the methylsilanes on 4H-SiC(0001), with one OH on each top Si atom", "what_changes": "the number of methyl groups", "about": "These values are gathered from the members' own records, and the series may have further members that aren't given here. A pair of members is compared in the methods that have both. The methods disagree on it if two put it in opposite orders, each by more than any stated margin, and it's otherwise too close to tell if one is within that margin. Signs are counted likewise. A percentage is null where the mean size is within the margin. Agreement between methods doesn't show that they're right.", "quantities": [{"quantity": "adsorption energy, in eV", "methods_and_checks": ["Plane-wave PAW DFT, with one adsorbate in a periodic slab's cell. A learned potential proposed the poses, r²SCAN+rVV10 relaxed the best, and the other functionals took its lowest structure, which they relaxed again on metals and left as it was elsewhere, so another form may be lower in them. Each value is for the lowest structure found in which the adsorbate stays whole, counted from the clean slab and the free adsorbate, and is negative for binding. A member that reacted in every start, or in effect in its lowest structure, is missing. Reactions weren't searched for and no barrier was calculated, so a member with no remark on a lower product may be only metastable too. Members can also differ in their cell, as each one's coverage shows, and unlike surfaces in their slab's thickness and in how fully they're ended."], "members": [{"member": "SiH4", "note": "1.0 per nm²; no bond to the surface; its class is unchecked against measurements", "r²SCAN+rVV10": -0.2, "rev-vdW-DF2": -0.18, "RPBE-D3": -0.2, "HSE06-D3": -0.24, "ωB97M-V": -0.23}, {"member": "SiHMe3", "note": "1.0 per nm²; no bond to the surface; its class is unchecked against measurements", "r²SCAN+rVV10": -0.34, "rev-vdW-DF2": -0.3, "RPBE-D3": -0.36, "HSE06-D3": -0.39, "ωB97M-V": -0.38}, {"member": "SiMe4", "note": "1.0 per nm²; no bond to the surface; its class is unchecked against measurements", "r²SCAN+rVV10": -0.35, "rev-vdW-DF2": -0.31, "RPBE-D3": -0.37, "HSE06-D3": -0.4, "ωB97M-V": -0.39}], "agreement": {"margin": 0.05, "all methods": {"on_each_member's_sign": {"agree": 3, "disagree": 0}, "on_each_pair's_order": {"agree": 2, "disagree": 0, "too_close_to_tell": 1}}, "rev-vdW-DF2 against r²SCAN+rVV10": {"on_each_member's_sign": {"agree": 3, "disagree": 0}, "on_each_pair's_order": {"agree": 2, "disagree": 0, "too_close_to_tell": 1}, "mean_difference": 0.0333, "mean_absolute_difference_as_percent_of_the_mean_size": 11.2, "mean_absolute_difference_in_changes_between_members_as_percent_of_their_mean_size": 13.3}, "RPBE-D3 against r²SCAN+rVV10": {"on_each_member's_sign": {"agree": 3, "disagree": 0}, "on_each_pair's_order": {"agree": 2, "disagree": 0, "too_close_to_tell": 1}, "mean_difference": -0.0133, "mean_absolute_difference_as_percent_of_the_mean_size": 4.5, "mean_absolute_difference_in_changes_between_members_as_percent_of_their_mean_size": 13.3}, "HSE06-D3 against r²SCAN+rVV10": {"on_each_member's_sign": {"agree": 3, "disagree": 0}, "on_each_pair's_order": {"agree": 2, "disagree": 0, "too_close_to_tell": 1}, "mean_difference": -0.0467, "mean_absolute_difference_as_percent_of_the_mean_size": 15.7, "mean_absolute_difference_in_changes_between_members_as_percent_of_their_mean_size": 6.7}, "ωB97M-V against r²SCAN+rVV10": {"on_each_member's_sign": {"agree": 3, "disagree": 0}, "on_each_pair's_order": {"agree": 2, "disagree": 0, "too_close_to_tell": 1}, "mean_difference": -0.0367, "mean_absolute_difference_as_percent_of_the_mean_size": 12.4, "mean_absolute_difference_in_changes_between_members_as_percent_of_their_mean_size": 6.7}}}]}